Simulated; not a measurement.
{"formula": "Lu2Ta2O7", "space_group": "Fd-3m", "property": "phonon spectrum", "method": {"name": "harmonic phonons by finite displacements in r²SCAN", "program": "Our DFT code for the forces and phonopy 4.13 for the interpolation, with our own scripts for the force constants and sums", "known_error": "In our tests of r²SCAN, 11 of 136 crystals with a measured structure had an imaginary mode, and in 7 crystals whose lowest mode was at 20i to 73i cm⁻¹, VASP's lay within 9 cm⁻¹ of it."}, "notes": ["The force constants are from frozen waves at 3 distinct wavevectors, on a superlattice that is at least 14 Å across.", "The electrons are smeared by 0.15 eV, which weakens any anomaly that comes from the Fermi surface.", "The zone's boundary is listed only where a wave doubles the cell.", "In a metal an imaginary mode can depend on the functional: in our test on a compound without moments, one of about 70i cm⁻¹ in r²SCAN was a real 75 in PBEsol.", "The k-points can move a metal's low modes far: in our tests a denser mesh raised one by half in one metal, and made a large imaginary one real in another.", "The dispersion's lines are in the reciprocal axes of the conventional cell, and run from Γ up to the wave that doubles the primitive cell. A point with * is interpolated, which is least sure for the lowest branches, and can make a real mode imaginary.", "A negative frequency is an imaginary one.", "The values leave out spin–orbit coupling."], "caution": "Some of these results are doubtful; see the notes after them.", "values": {"has_imaginary_modes": true, "most_imaginary_frequency_cm-1": -227, "most_imaginary_at": "Γ", "highest_frequency_cm-1": 724, "optical_frequencies_at_gamma_cm-1": [-227, -227, -227, 61, 61, 72, 72, 72, 84, 84, 84, 117, 117, 117, 122, 122, 122, 129, 158, 158, 160, 160, 160, 216, 259, 259, 259, 316, 316, 316, 342, 342, 342, 346, 346, 346, 407, 407, 408, 409, 409, 424, 424, 424, 434, 434, 434, 531, 531, 531, 560, 566, 566, 566, 571, 571, 571, 607, 607, 607, 724, 724, 724], "frequencies_at_zone_boundary_cm-1": {"L": [-162, -162, -81, 54, 61, 61, 64, 64, 86, 103, 103, 113, 118, 118, 118, 120, 120, 130, 136, 136, 148, 163, 163, 188, 191, 204, 204, 241, 241, 256, 302, 302, 319, 334, 334, 338, 338, 343, 366, 371, 371, 390, 397, 397, 426, 426, 447, 468, 468, 470, 470, 479, 567, 569, 576, 576, 577, 591, 603, 603, 606, 613, 613, 682, 717, 717], "X": [-156, -156, 23, 23, 70, 70, 80, 80, 83, 83, 104, 104, 110, 110, 120, 120, 142, 142, 143, 143, 149, 149, 158, 158, 173, 173, 216, 216, 254, 254, 293, 293, 313, 313, 333, 333, 342, 342, 345, 345, 410, 410, 433, 433, 437, 437, 448, 448, 464, 464, 472, 472, 572, 572, 576, 576, 588, 588, 614, 614, 621, 621, 622, 622, 720, 720]}, "dispersion_cm-1": {"(ζ, 0, 0)": {"ζ = 0": [-227, -227, -227, 0, 0, 0, 61, 61, 72, 72, 72, 84, 84, 84, 117, 117, 117, 122, 122, 122, 129, 158, 158, 160, 160, 160, 216, 259, 259, 259, 316, 316, 316, 343, 343, 343, 346, 346, 346, 407, 407, 408, 409, 409, 424, 424, 424, 434, 434, 434, 531, 531, 531, 560, 566, 566, 566, 571, 571, 571, 607, 607, 607, 724, 724, 724], "ζ = 1/2*": [-193, -193, -156, 40, 40, 70, 81, 86, 86, 86, 86, 100, 100, 113, 113, 120, 120, 123, 123, 131, 143, 150, 158, 158, 163, 203, 213, 237, 237, 287, 300, 300, 320, 320, 337, 342, 342, 349, 352, 388, 399, 407, 410, 414, 423, 423, 449, 449, 451, 457, 494, 494, 529, 567, 572, 572, 575, 581, 596, 597, 597, 616, 616, 699, 721, 721], "ζ = 1": [-156, -156, 23, 23, 70, 70, 80, 80, 83, 83, 104, 104, 110, 110, 120, 120, 142, 142, 143, 143, 149, 149, 158, 158, 173, 173, 216, 216, 254, 254, 293, 293, 313, 313, 333, 333, 342, 342, 345, 345, 410, 410, 433, 433, 437, 437, 448, 448, 464, 464, 472, 472, 572, 572, 576, 576, 588, 588, 614, 614, 621, 621, 622, 622, 720, 720]}, "(ζ, ζ, 0)": {"ζ = 0": [-227, -227, -227, 0, 0, 0, 61, 61, 72, 72, 72, 84, 84, 84, 117, 117, 117, 122, 122, 122, 129, 158, 158, 160, 160, 160, 216, 259, 259, 259, 316, 316, 316, 343, 343, 343, 346, 346, 346, 407, 407, 408, 409, 409, 424, 424, 424, 434, 434, 434, 531, 531, 531, 560, 566, 566, 566, 571, 571, 571, 607, 607, 607, 724, 724, 724], "ζ = 1/2*": [-169, -162, -113, 53, 56, 70, 77, 86, 91, 92, 96, 107, 108, 116, 119, 120, 127, 129, 134, 147, 151, 152, 155, 161, 193, 197, 202, 239, 250, 264, 298, 301, 319, 323, 333, 337, 337, 348, 367, 369, 377, 396, 397, 414, 433, 435, 442, 447, 469, 474, 477, 482, 552, 568, 574, 577, 578, 592, 596, 607, 609, 610, 619, 681, 718, 719], "ζ = 1": [-156, -156, 23, 23, 70, 70, 80, 80, 83, 83, 104, 104, 110, 110, 120, 120, 142, 142, 143, 143, 149, 149, 158, 158, 173, 173, 216, 216, 254, 254, 293, 293, 313, 313, 333, 333, 342, 342, 345, 345, 410, 410, 433, 433, 437, 437, 448, 448, 464, 464, 472, 472, 572, 572, 576, 576, 588, 588, 614, 614, 621, 621, 622, 622, 720, 720]}, "(ζ, ζ, ζ)": {"ζ = 0": [-227, -227, -227, 0, 0, 0, 61, 61, 72, 72, 72, 84, 84, 84, 117, 117, 117, 122, 122, 122, 129, 158, 158, 160, 160, 160, 216, 259, 259, 259, 316, 316, 316, 343, 343, 343, 346, 346, 346, 407, 407, 408, 409, 409, 424, 424, 424, 434, 434, 434, 531, 531, 531, 560, 566, 566, 566, 571, 571, 571, 607, 607, 607, 724, 724, 724], "ζ = 1/4*": [-195, -195, -180, 37, 37, 68, 68, 73, 85, 93, 93, 98, 106, 106, 115, 120, 120, 126, 127, 127, 135, 157, 157, 169, 169, 179, 207, 254, 254, 258, 321, 321, 323, 323, 331, 344, 347, 347, 366, 386, 387, 387, 402, 402, 427, 429, 429, 449, 449, 463, 499, 499, 528, 566, 571, 574, 574, 587, 588, 588, 607, 611, 611, 708, 721, 721], "ζ = 1/2": [-162, -162, -81, 54, 61, 61, 64, 64, 86, 103, 103, 113, 118, 118, 118, 120, 120, 130, 136, 136, 148, 163, 163, 188, 191, 204, 204, 241, 241, 256, 302, 302, 319, 334, 334, 338, 338, 343, 366, 371, 371, 390, 397, 397, 426, 426, 447, 468, 468, 470, 470, 479, 567, 569, 576, 576, 577, 591, 603, 603, 606, 613, 613, 682, 717, 717]}}, "density_of_states": {"bin_width_cm-1": 40, "percent_of_modes": [0, 6, 12, 11, 5, 3, 4, 4, 9, 4, 6, 8, 1, 1, 10, 6, 1, 3, 1], "percent_imaginary": 4.5}, "mean_frequency_cm-1": null, "zero_point_energy_meV_per_atom": null, "vibrational_entropy_J_per_K_mol_atoms": null, "isochoric_heat_capacity_J_per_K_mol_atoms": null}, "structure": {"origin_choice": 2, "cell": {"a": 10.145}, "sites": [["Lu", "16c", 0, 0, 0], ["Ta", "16d", 0.5, 0.5, 0.5], ["O", "8a", 0.125, 0.125, 0.125], ["O", "48f", 0.4015, 0.125, 0.125]], "relaxed_in": "r²SCAN", "starting_structure": "a guess, made by putting other elements into another crystal's structure, and relaxing or resizing it with learned potentials"}, "ground_state": {"method": "r²SCAN", "program": "our DFT code", "energy_above_hull_meV_per_atom": 126, "magnetic_order": "none"}, "notes_on_the_results": {"notes": ["The imaginary modes weren't calculated again with more k-points, although too few can make one where the bands are steep.", "There are imaginary modes at 3 of the 3 wavevectors that were calculated. The lowest calculated mode is 227i cm⁻¹ at Γ. It has 59% of its kinetic energy on O and 40% on Ta. O moves furthest. So the crystal, as calculated, would distort at 0 K, unless zero-point motion prevents it. Heat can make such a structure stable, which harmonic phonons can't show.", "The sums over the modes don't count as values, since they need every mode to be real. With every imaginary mode, which is 4.5% of all, taken as a real one of the same size, the sums over the zone give a mean frequency of 322 cm⁻¹, a zero-point energy of 60.0 meV per atom, and at 298 K an entropy of 22.7 and a heat capacity of 19.8 J/(K·mol of atoms).", "It's calculated as a metal, without LO–TO splitting, so if the real crystal has a gap, the top of each band of modes may be too low.", "The remaining notes are on the crystal's structure and ground state.", "The ground state's bands, in r²SCAN, touch or overlap only slightly, and that functional can close a real gap."]}, "run_times": {"this_property": ["Our DFT code, r²SCAN single point (22 atoms, 6×6×6 k-mesh): 18 s on 4 vCPUs (AMD EPYC).", "Our DFT code, r²SCAN single point, 19 runs: from 34 s (22 atoms, 6×6×6 k-mesh) to 2.6 min (44 atoms, 108 k-points) on 16 vCPUs (AMD EPYC), summing to 28 min.", "phonopy, phonon spectrum and thermal properties from given force constants (22 atoms): 3 s on 4 vCPUs (AMD EPYC).", "phonopy, phonon density of states from given force constants (22 atoms): 3 s on 4 vCPUs (AMD EPYC).", "phonopy, phonon dispersion from given force constants (22 atoms): 2 s on 4 vCPUs (AMD EPYC).", "Together these used 7.5 vCPU-hours."]}}